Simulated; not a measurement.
{"film": "amorphous In–Ga oxide (In:Ga = 2:1)", "defect": "an added H₂ molecule", "series": "H₂ molecules in amorphous In–Ga oxide (In:Ga = 2:1), from site to site", "method": "Plane-wave PAW DFT in our DFT code, at the one k-point (¼, ¼, ¼) and at the film's own fixed lattice. r²SCAN found the structures, with the middle of a smooth cutoff at 330 eV in the searches and then at 540 eV. HSE06, DD-PBE0 and HISS are single points at those structures, at 510 eV. DD-PBE0 has 1/ε∞ = 0.259 of exact exchange, by the film's calculated ε∞, and HISS is a double range-separated hybrid. An even number of electrons was relaxed without spin, and then tested for a lower magnetic state in r²SCAN, but in the hybrids only at saddles with a narrow gap. \"HSE06, relaxed\" is no single point, but has each structure converged again in HSE06. At each charge DFT relaxed starting structures about the site, and for a full shell that stayed there a learned potential proposed more. The lowest form at the site was taken, which needn't be the lowest in the cell. Where hops were searched, it then settled, step by step, into any lower minimum that it reaches with its electrons kept, either over less than 0.2 eV or, if that minimum is no hop away, by a way no higher than its lowest hop. Values are for the settled form unless they say otherwise. Only intact H₂ was searched, and a split pair may lie lower. Its turning is treated as a harmonic vibration, which is crude in a wide void. A hop moves an O or H by over 1.5 Å to another site, or changes what an H is bonded to. It keeps any trapped electrons at every minimum and saddle on its way, and in r²SCAN has a barrier back of at least 0.15 eV. Its barrier is r²SCAN's highest saddle over the start, with no zero-point energy or correction for images. Where it has several, those within 0.1 eV of that one were tested too, and some lower ones, as where its prefactor is large. Its rate adds the waiting time over any of them that lengthens the wait by a quarter or more in some method. An untested one may still be the slowest. A rate is along that one way, and counts no time in any minimum but the start. A hop's end may fall further. A single hop may be undone, so these aren't the activation energies of diffusion. Climbing-image nudged elastic bands (NEBs) ran towards the likeliest neighbouring minima. A saddle was sought at each hump, and any that converged was relaxed down both sides, until saddles, or NEBs with no hump, joined the two ends, or a few rounds had run. The lowest hops found are given, with each sort of end in turn. Rates are from harmonic transition-state theory with quantum modes and no thermal expansion, times Skodje and Truhlar's tunnelling factor for a parabolic barrier. A prefactor is one saddle's rate divided by exp(−barrier/kT), so it includes the zero-point energy, which the barrier leaves out. Every method's rate has r²SCAN's prefactor, in which any other mode within 15 cm⁻¹ of zero counts as 15. The modes are the whole cell's, at the lower cutoff. Structures and charges are r²SCAN's. In, Ga and Zn count as bonded to O within 2.65, 2.35 and 2.5 Å, and to H within 2.45, 2.2 and 2.25. A bond to O is broken or made if it passes that by 0.15 Å on both sides. Coordinates are in Å from the O, the vacant site, the H or the middle of two H.", "film's_making": "The film is modelled by 8 cubic, periodic and stoichiometric cells of 180 atoms, with no surface and no hydrogen of their own. A learned potential cooled each from a melt, at 10 K/ps from 1,900 to 700 K, at no pressure. r²SCAN relaxed the cells to zero pressure, though a cube keeps a shear stress of about 1 GPa, and aged them: it put a vacancy (neutral, and +2) or a proton at each O, or a hydride beside each metal atom, relaxed, undid that and relaxed again, and kept any form that was over 0.04 eV lower with no O–O or metal–metal bond. A wider search can still find lower ones. A sputtered or ALD film isn't made so, and its structure may differ.", "known_errors": "At 34 sites r²SCAN's search was repeated with twice the effort and another seed. Of their 50 lowest barriers, 37 stayed within 0.05 eV. The rest moved by a median of 24%, and three several-fold, mostly as the defect began in another form. At the full cutoff and with opposite finite differences, 12 hops' r²SCAN prefactors moved by 0.08 of a decade (root mean square; 20%), but the harmonic approximation itself wasn't tested. Converged again in cells eight times as large, in r²SCAN at the lower cutoff, 61 barriers moved by 0.10 eV (root mean square; 12% of their mean), and most where the defect rearranges the film widely. Nine more had saddles whose filled level lay over r²SCAN's conduction edge or within 0.3 eV of it, and at least four of those ionised. Even with their electrons kept at the defect, the nine fell by 25% on average (17% in HSE06 at those structures), and two by over 75%. At the same structures, 31 r²SCAN barriers differed in VASP by 0.05 eV (root mean square; 6%). Against the RPA at the same structures, 36 barriers of defects with H were on average 12% lower in r²SCAN, and 7 to 8% in HSE06 and DD-PBE0, while HISS's scattered by 12%. For 24 of bare vacancies, the root mean square difference was 5% in HSE06 and DD-PBE0, 10% in r²SCAN and 14% in HISS.", "lab_check": "We found no measured barrier or rate that is known to be this defect's, so these values are unchecked. Models of films' anneals and transistors' drift that were built on like calculations have missed their tests against measurements.", "cell": {"atoms": "In48 Ga24 O108", "side_Å": 13.2, "film's_density_g/cm³": 6.44}, "site": "cell 5, site 177, an O that was chosen beside its cell's widest void", "charges": [{"charge": "0", "start": {"hydrogen_is": "H₂", "hydrogen": [{"nearest_O_Å": 2.423, "other_H_Å": 0.745, "Bader_charge_e": -0.01}, {"nearest_O_Å": 2.284, "other_H_Å": 0.745, "Bader_charge_e": -0.01}]}, "search": "33 relaxations at neighbouring places, 26 NEBs and 23 saddles", "hops": [{"hop": "from H₂ to one H on metal and a hydroxyl", "saddles_on_the_way": 1, "H_moves_Å": [0.73, 1.6], "film's_change": {"furthest_move": "In by 0.86 Å", "move_over_0.5_Å": "2 In, 2 O and 1 Ga", "bonds_broken": "4 In–O and 1 Ga–O", "bonds_made": "6 In–O"}, "saddle": {"its_unstable_mode_moves_most": "H", "hydrogen": [{"nearest_O_Å": 2.242, "its_metals": "In at 2.20 Å (5 O)", "other_H_Å": 1.15, "Bader_charge_e": -0.49}, {"nearest_O_Å": 1.112, "next_O_Å": 2.6, "between_those_O_Å": 3.0, "nearest_O's_metals": "Ga at 1.97 Å (5 O), In at 2.12 Å (6 O), In at 2.46 Å (7 O)", "other_H_Å": 1.15, "Bader_charge_e": 0.48}], "atoms_within_3.5_Å_of_the_moving_H_xyz": "H 0.00 0.00 0.00; H -0.45 -0.87 0.60; In 0.26 -0.26 -2.17; O -0.60 -1.81 1.17; Ga 2.58 -0.34 -0.25; O -1.34 1.00 -2.10; O 1.96 0.84 -1.66; O -1.51 -1.55 -1.68; O -2.60 0.88 0.41; O 1.40 -1.97 -1.39; In -1.19 1.80 1.80; O 2.16 -1.42 1.23; Ga -2.63 -0.06 -1.21; Ga 0.76 -1.29 2.49; O 0.11 0.39 2.89; O 0.19 2.99 0.73; In -0.20 -3.05 -0.50; O 2.78 1.27 0.75; In 1.92 2.73 -0.59", "imaginary_wavenumber_cm⁻¹": 312}, "end": {"hydrogen_is": "one H on metal and a hydroxyl", "hydrogen": [{"nearest_O_Å": 2.48, "its_metals": "Ga at 1.72 Å (5 O), In at 2.08 Å (5 O)", "other_H_Å": 2.519, "Bader_charge_e": -0.49}, {"nearest_O_Å": 0.978, "next_O_Å": 2.0, "between_those_O_Å": 2.98, "nearest_O's_metals": "Ga at 2.11 Å (5 O), In at 2.16 Å (6 O), In at 2.35 Å (7 O)", "other_H_Å": 2.519, "Bader_charge_e": 0.6}]}, "end_over_the_start_eV": {"r²SCAN": 0.31, "HSE06": 0.31, "DD-PBE0": 0.32, "HISS": 0.49, "HSE06, relaxed": 0.3}, "barrier_eV": {"r²SCAN": 0.82, "HSE06": 0.87, "DD-PBE0": 0.89, "HISS": 1.11, "HSE06, relaxed": 0.86}, "barrier's_range_across_methods": {"eV": 0.29, "percent_of_their_mean": 32}, "zero-point_change_eV": -0.09, "rates": {"100 °C": {"prefactor_THz": 94.0, "log10_of_the_rate_per_second": {"r²SCAN": 2.9, "HSE06": 2.2, "DD-PBE0": 1.9, "HISS": -1.0, "HSE06, relaxed": 2.3}, "range_in_decades": 3.9, "H's_rate_over_D's": 2.4}, "250 °C": {"prefactor_THz": 41.0, "log10_of_the_rate_per_second": {"r²SCAN": 5.7, "HSE06": 5.2, "DD-PBE0": 5.0, "HISS": 3.0, "HSE06, relaxed": 5.3}, "range_in_decades": 2.8, "H's_rate_over_D's": 2.1}, "400 °C": {"prefactor_THz": 24.0, "log10_of_the_rate_per_second": {"r²SCAN": 7.3, "HSE06": 6.8, "DD-PBE0": 6.7, "HISS": 5.1, "HSE06, relaxed": 6.9}, "range_in_decades": 2.2, "H's_rate_over_D's": 1.9}}}, {"hop": "from H₂ to one H on metal and a hydroxyl", "saddles_on_the_way": 2, "H_moves_Å": [1.64, 0.46], "film's_change": {"furthest_move": "O by 0.66 Å", "move_over_0.5_Å": "2 O and 1 In", "bonds_broken": "1 In–O"}, "saddle": {"its_unstable_mode_moves_most": "H", "hydrogen": [{"nearest_O_Å": 1.008, "next_O_Å": 2.41, "between_those_O_Å": 2.64, "nearest_O's_metals": "Ga at 2.10 Å (5 O), In at 2.13 Å (6 O), In at 2.17 Å (6 O)", "other_H_Å": 1.534, "Bader_charge_e": 0.56}, {"nearest_O_Å": 2.405, "other_H_Å": 1.534, "Bader_charge_e": -0.54}], "atoms_within_3.5_Å_of_the_moving_H_xyz": "H 0.00 0.00 0.00; O -0.52 0.06 -0.86; H 0.82 -0.99 0.84; In 0.94 -1.26 -1.76; O -2.01 -0.33 1.29; Ga -2.05 -1.27 -0.31; O 0.73 1.82 1.52; O 2.57 -0.18 -1.01; In -0.62 0.65 2.66; O -0.86 -2.50 -1.11; In -0.72 1.64 -2.26; In 2.48 1.62 0.19; O 0.84 2.66 -1.14; Ga 3.07 -1.45 0.41; O -1.98 2.72 -0.89", "imaginary_wavenumber_cm⁻¹": 210}, "end": {"hydrogen_is": "one H on metal and a hydroxyl", "hydrogen": [{"nearest_O_Å": 0.977, "next_O_Å": 2.04, "between_those_O_Å": 2.99, "nearest_O's_metals": "Ga at 2.11 Å (5 O), In at 2.13 Å (6 O), In at 2.20 Å (6 O)", "other_H_Å": 2.359, "Bader_charge_e": 0.6}, {"nearest_O_Å": 2.608, "its_metals": "In at 1.85 Å (4 O)", "other_H_Å": 2.359, "Bader_charge_e": -0.47}]}, "end_over_the_start_eV": {"r²SCAN": 0.79, "HSE06": 0.73, "DD-PBE0": 0.73, "HISS": 0.76, "HSE06, relaxed": 0.74}, "barrier_eV": {"r²SCAN": 1.0, "HSE06": 0.97, "DD-PBE0": 0.97, "HISS": 1.07, "HSE06, relaxed": 0.97}, "barrier's_range_across_methods": {"eV": 0.1, "percent_of_their_mean": 10}, "zero-point_change_eV": -0.04, "other_saddles_that_slow_it": [{"over_r²SCAN's_highest_eV": {"r²SCAN": -0.07, "HSE06": -0.11, "DD-PBE0": -0.11, "HISS": -0.15}, "imaginary_wavenumber_cm⁻¹": 90, "zero-point_change_eV": 0.03, "prefactor_THz": {"100 °C": 2.6, "250 °C": 2.9, "400 °C": 2.9}}], "rates": {"100 °C": {"prefactor_THz": 26.0, "log10_of_the_rate_per_second": {"r²SCAN": -0.4, "HSE06": 0.2, "DD-PBE0": 0.2, "HISS": -1.1, "HSE06, relaxed": 0.2}, "range_in_decades": 1.3, "H's_rate_over_D's": 1.3}, "250 °C": {"prefactor_THz": 18.0, "log10_of_the_rate_per_second": {"r²SCAN": 3.3, "HSE06": 3.8, "DD-PBE0": 3.7, "HISS": 2.9, "HSE06, relaxed": 3.8}, "range_in_decades": 0.9, "H's_rate_over_D's": 1.3}, "400 °C": {"prefactor_THz": 14.0, "log10_of_the_rate_per_second": {"r²SCAN": 5.3, "HSE06": 5.7, "DD-PBE0": 5.7, "HISS": 5.0, "HSE06, relaxed": 5.7}, "range_in_decades": 0.7, "H's_rate_over_D's": 1.3}}, "notes": ["Its rates, and H's over D's (in r²SCAN), count the other saddle given too, while the barrier and the prefactor beside them are those of r²SCAN's highest alone. A height over it is from single points at both saddles, as the search left them, with spin tested only at a narrow gap. Relaxed HSE06 takes HSE06's."]}, {"hop": "H₂ moves to another place", "saddles_on_the_way": 1, "H_moves_Å": [3.86, 5.16], "film's_change": {"furthest_move": "O by 0.55 Å", "move_over_0.5_Å": "1 O", "bonds_broken": "2 In–O", "bonds_made": "3 In–O"}, "saddle": {"its_unstable_mode_moves_most": "H", "hydrogen": [{"nearest_O_Å": 1.68, "its_metals": "In at 2.14 Å (5 O), In at 2.40 Å (6 O)", "other_H_Å": 0.754, "Bader_charge_e": 0.03}, {"nearest_O_Å": 1.938, "its_metals": "In at 2.08 Å (5 O), In at 2.45 Å (5 O)", "other_H_Å": 0.754, "Bader_charge_e": -0.06}], "atoms_within_3.5_Å_of_the_moving_H_xyz": "H 0.00 0.00 0.00; H -0.07 0.73 -0.19; O 1.42 -1.32 0.02; In 1.62 0.65 1.13; O -1.82 -0.99 -0.56; O -0.63 2.23 -0.69; In -0.25 -2.29 -0.82; O -0.28 0.98 2.26; In -1.99 0.76 -1.64; O 2.32 1.84 -0.56; O -0.55 -0.08 -3.04; Ga 0.93 2.69 -1.46; In -1.59 2.55 1.27; O 2.33 -0.87 2.36", "imaginary_wavenumber_cm⁻¹": 145}, "end": {"hydrogen_is": "H₂", "hydrogen": [{"nearest_O_Å": 1.926, "other_H_Å": 0.746, "Bader_charge_e": 0.05}, {"nearest_O_Å": 2.219, "other_H_Å": 0.746, "Bader_charge_e": -0.09}]}, "end_over_the_start_eV": {"r²SCAN": 0.29, "HSE06": 0.3, "DD-PBE0": 0.3, "HISS": 0.34, "HSE06, relaxed": 0.29}, "barrier_eV": {"r²SCAN": 1.84, "HSE06": 1.81, "DD-PBE0": 1.82, "HISS": 1.89, "HSE06, relaxed": 1.79}, "barrier's_range_across_methods": {"eV": 0.1, "percent_of_their_mean": 6}, "zero-point_change_eV": 0.05, "rates": {"100 °C": {"prefactor_THz": 1.9, "log10_of_the_rate_per_second": {"r²SCAN": -12.6, "HSE06": -12.1, "DD-PBE0": -12.2, "HISS": -13.3, "HSE06, relaxed": -11.9}, "range_in_decades": 1.4, "H's_rate_over_D's": 0.9}, "250 °C": {"prefactor_THz": 2.8, "log10_of_the_rate_per_second": {"r²SCAN": -5.3, "HSE06": -5.0, "DD-PBE0": -5.0, "HISS": -5.8, "HSE06, relaxed": -4.8}, "range_in_decades": 1.0, "H's_rate_over_D's": 1.1}, "400 °C": {"prefactor_THz": 3.3, "log10_of_the_rate_per_second": {"r²SCAN": -1.3, "HSE06": -1.0, "DD-PBE0": -1.1, "HISS": -1.7, "HSE06, relaxed": -0.9}, "range_in_decades": 0.8, "H's_rate_over_D's": 1.2}}}]}], "note_on_the_runs": "A run of rough relaxations has up to four, with the time of all and the steps of the longest.", "run_times": ["rough r²SCAN relaxations of a search, in our DFT code, 9 runs (182 atoms): 167 to 745 s each on 8 vCPUs (AMD EPYC).", "rough r²SCAN bands, with their saddles and descents, in our DFT code, 26 runs (182 atoms): 158 to 2,643 s each on 8 vCPUs (AMD EPYC, Intel Xeon).", "r²SCAN saddle search and single point, in our DFT code, 3 runs (182 atoms): 401 to 998 s each on 8 vCPUs (Intel Xeon).", "single points in HSE06, DD-PBE0, HISS, with the search for lower states, in our DFT code, 4 runs (182 atoms): 783 to 1,152 s each on 16 vCPUs (AMD EPYC, Intel Xeon).", "HSE06 saddle search and single point, in our DFT code (182 atoms): 923 s on 16 vCPUs (AMD EPYC).", "r²SCAN relaxation and single point, in our DFT code, 3 runs (182 atoms): 227 to 833 s each on 8 vCPUs (AMD EPYC, Intel Xeon).", "HSE06 relaxation and single point, in our DFT code, 3 runs (182 atoms): 539 to 792 s each on 16 vCPUs (AMD EPYC, Intel Xeon).", "the whole cell's rough r²SCAN force constants, by finite differences, in our DFT code, 2 runs (182 atoms): 227 to 268 s each on one H100.", "the whole cell's rough r²SCAN force constants, by finite differences, in our DFT code, 3 runs (182 atoms): 17,076 to 19,786 s each on 4 vCPUs (AMD EPYC).", "single points in HSE06, DD-PBE0, HISS, with the search for lower states, in our DFT code, 2 runs (182 atoms): 51 to 62 s each on one H100.", "HSE06 saddle search and single point, in our DFT code, 2 runs (182 atoms): 37 to 42 s each on one H100.", "single points in r²SCAN, HSE06, DD-PBE0, HISS, with the search for lower states, in our DFT code, 2 runs (182 atoms): 47 to 65 s each on one H100."]}